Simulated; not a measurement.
{"formula": "Sr4Ru6O18F", "space_group": "I23", "property": "orbital make-up of the electronic states", "method": {"name": "r²SCAN, with Löwdin's projections of the states", "program": "our DFT code", "known_error": "In our tests on 61 crystals, our DFT code and VASP agreed within 0.05 eV on a centre and 1 point on a share nine times in ten, but another choice of orbitals often changes a share by 10 to 60% of itself, and typically moves a centre by 0.1 eV, or by 0.3 for an early metal's d and 0.7 for a metal's p."}, "notes": ["Our DFT code projects the states on free atoms' orbitals, made orthogonal by Löwdin's method, and our own script averages over energy, so counts and shares are approximate.", "A shell's centre is the mean energy of the middle 80% of its filled states, over all its element's atoms, and its marks are the means around their 10% and 90% points. Its count includes its share of the bonds, so a formally empty shell has one too.", "What a shell has below the lowest energy that is counted, as in the 2s bands of N, O and F, is left out, so its count can be short.", "Energies are from the Fermi level, and states are counted down to −12 eV. A shell may have gaps between its marks, so its centre is a mean and needn't be a level. Weight in a distant band can pull a mark far out, and the centre too.", "Densities of states are of both spins, and are converged to about 5%, except beside narrow peaks and in dips. Those at the Fermi level are averaged over about 0.1 eV, so beside a steep edge they take in its tail.", "The rest of the states lies in shells that aren't named, such as most elements' outer s, or in no orbital, as between the atoms. Most metals' empty p shells aren't projected on, so their neighbours' counts and shares take in part of that weight.", "The empty d shell of Sr is projected on for the shares, and not for the counts.", "The d shell of Sr is wide enough to take in part of the neighbours' states, so its weight at the Fermi level can be too high.", "The remaining notes are on the crystal's structure and ground state.", "Without a U, r²SCAN can turn an insulating oxide or halide with moments into a metal.", "r²SCAN can give a metal moments that are too large, or that the real one lacks, and can choose the wrong order."], "caution": "The crystal's structure or ground state is in some doubt; see the notes after the results.", "structure": {"cell": {"a": 9.125}, "sites": [["Sr", "8c", 0.1646, 0.1646, 0.1646], ["Ru", "12e", 0.1394, 0.5, 0], ["O", "12d", 0.3353, 0, 0], ["O", "24f", 0.0114, 0.2894, 0.6481], ["F", "2a", 0, 0, 0]], "relaxed_in": "r²SCAN", "starting_structure": "a guess, made by putting other elements into another crystal's structure, and relaxing or resizing it with learned potentials"}, "values": {"filled_shells": {"Ru 4d": {"electrons_per_atom": 5.7, "centre_eV": -4.84, "lower_mark_eV": -7.4, "upper_mark_eV": -0.9}, "O 2p": {"electrons_per_atom": 4.9, "centre_eV": -3.98, "lower_mark_eV": -7.0, "upper_mark_eV": -1.6}, "F 2p": {"electrons_per_atom": 5.8, "centre_eV": -4.23, "lower_mark_eV": -4.5, "upper_mark_eV": -3.9}}, "states_at_the_fermi_level_per_eV_per_atom": 0.26, "mean_states_per_eV_per_atom_in_ranges_from_the_fermi_level": {"−1.5 to 0 eV": 0.34, "−0.3 to 0 eV": 0.12, "0 to 0.3 eV": 0.26, "0 to 1.5 eV": 0.39}, "shares_at_the_fermi_level_percent": {"Ru 4d": 56, "O 2p": 40, "Sr 4d": 2, "the rest": 2}, "states_at_the_fermi_level_per_eV_per_atom_of_its_element": {"Sr 4d": 0.038, "Ru 4d": 0.71, "O 2p": 0.17, "F 2p": 0.001}}, "ground_state": {"method": "r²SCAN", "program": "our DFT code", "energy_above_hull_meV_per_atom": 4, "magnetic_order": "antiferromagnetic", "kind_of_order_is_decided_in_this_method": false}, "notes_on_the_results": {"notes": ["Within 1.5 eV of the Fermi level the density of states, per eV and atom and averaged over about 0.1 eV, is highest (0.95) at +0.55 eV. It stays above half of that from +0.38 to +0.72 eV. Within 1.5 eV of the Fermi level it is lowest (0.000) at the upper end of that range.", "The remaining notes are on the crystal's structure and ground state.", "The magnetic order is undecided, since the lowest states are too close to rank with confidence.", "The ground state's Fermi level lies about 0.2 eV above a gap of about 0.4 eV, with 2 electrons between them for every 58 atoms.", "The ground state leaves out spin–orbit coupling, which is strong on Ru, and can change or remove the moments, and with them the order and any gap."]}, "run_times": {"this_property": ["Our DFT code, r²SCAN single point with density of states, 2 runs (58 atoms, 4×4×4 k-mesh, 8×8×8 k-mesh for the density of states, spin-polarised): 6.2 to 6.5 min each on 16 vCPUs (AMD EPYC).", "Of these, the runs added for the analysis of the shells (methods run: r²SCAN) used 1.7 vCPU-hours.", "Of these, the runs added for the analysis of the Fermi level (methods run: r²SCAN) used 98 vCPU-minutes.", "A calculation may also rest on runs that weren't added for it."]}}